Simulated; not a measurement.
{"material": "amorphous Al₇₁La₂₄Si₅ oxide", "family": "silicate, aluminate and oxynitride glasses", "design": {"Al": 71, "Mg": 0, "Sr": 0, "La": 24, "Y": 0, "Sc": 0, "Ta": 0, "Ti": 0, "nitrogen": 0}, "nominal_atomic_percent": {"Al": 28.12, "La": 9.51, "Si": 1.98, "O": 60.4}, "method": "One small cell of this glass, which a learned potential quenched from the melt. r²SCAN in the DFT code relaxed the atoms without spin, in a cell whose volume the potential had set, and HSE06 was run on the result. A gap lies between a cell's highest filled and lowest empty levels at Γ, so tail and defect states count. The formation energy is from the elements' crystals and O₂ and N₂ molecules, with no correction. The quench is many orders of magnitude faster than any real melt's, and the glass has no hydrogen or pores, so a deposited film may be denser or lighter. This composition may crystallise or unmix when it is really melted.", "check_against_measurements": "None of these values has been checked against measurements.", "atoms_in_the_cell": {"Al": 22, "La": 8, "O": 47, "Si": 1}, "shows_crystalline_order": false, "formation_energy_ev_per_atom": -3.319, "r2scan_gap_ev": 4.001, "hse06_gap_ev": 5.077, "relaxation": {"converged": true, "steps": 9, "energy_change_ev": -0.069, "largest_force_left_ev_per_angstrom": 0.052}, "structure_from_the_learned_potential": {"cubic_cell_side_angstrom": 10.116, "positions_angstrom": {"Al": [[2.657, 0.853, 8.532], [1.061, 5.796, 8.911], [2.534, 3.24, 0.332], [9.926, 1.474, 4.858], [7.917, 3.466, 3.004], [6.682, 7.814, 6.852], [8.286, 7.761, 9.433], [0.213, 5.939, 2.978], [1.349, 5.49, 5.81], [2.461, 3.744, 3.453], [3.722, 7.623, 5.82], [8.001, 5.201, 0.876], [9.777, 9.274, 3.081], [3.343, 6.731, 2.788], [8.384, 0.76, 0.114], [2.225, 2.539, 5.85], [7.481, 0.409, 7.085], [4.751, 0.395, 6.437], [8.347, 5.523, 5.342], [0.391, 1.961, 1.967], [5.038, 4.407, 1.832], [6.76, 0.672, 2.726]], "La": [[1.188, 8.613, 0.402], [4.603, 6.266, 9.271], [9.941, 2.923, 8.16], [5.593, 3.37, 5.305], [0.221, 8.766, 6.685], [3.078, 0.067, 3.525], [5.563, 2.064, 9.276], [6.492, 7.693, 3.199]], "O": [[8.029, 8.759, 7.81], [6.881, 1.063, 0.997], [2.212, 2.245, 7.595], [1.371, 9.775, 8.39], [9.633, 1.95, 0.447], [7.591, 7.105, 5.47], [7.375, 4.692, 4.175], [8.898, 9.215, 0.18], [4.291, 0.348, 8.165], [1.754, 3.101, 1.902], [0.607, 5.224, 7.338], [6.749, 2.192, 3.599], [2.932, 1.558, 0.0], [0.378, 2.72, 5.936], [8.034, 4.51, 6.762], [10.014, 5.682, 4.736], [2.521, 4.258, 5.286], [4.193, 3.946, 0.333], [0.736, 0.214, 2.097], [4.715, 6.163, 1.765], [1.848, 2.065, 4.094], [6.224, 9.44, 6.237], [6.141, 1.686, 6.843], [4.946, 7.18, 7.03], [1.981, 5.542, 2.964], [7.136, 6.59, 8.259], [3.903, 1.767, 5.545], [9.183, 4.849, 2.14], [7.426, 6.854, 0.705], [9.347, 2.318, 3.309], [8.052, 9.6, 3.107], [5.771, 4.352, 8.16], [7.865, 1.289, 8.636], [1.363, 4.219, 9.606], [0.473, 9.832, 4.575], [8.179, 4.458, 9.382], [2.762, 8.239, 2.152], [4.305, 7.076, 4.235], [4.227, 3.74, 3.21], [10.036, 7.613, 2.591], [3.548, 9.358, 5.676], [5.38, 9.731, 3.013], [8.911, 0.68, 6.129], [9.886, 6.959, 9.29], [2.037, 7.097, 5.978], [2.458, 6.786, 9.313], [6.775, 4.106, 1.611]], "Si": [[7.28, 4.956, 8.117]]}}, "structure_relaxed_by_dft": {"cubic_cell_side_angstrom": 10.116, "positions_angstrom": {"Al": [[2.662, 0.838, 8.511], [1.047, 5.771, 8.92], [2.517, 3.24, 0.323], [9.933, 1.52, 4.854], [7.896, 3.475, 3.0], [6.709, 7.816, 6.855], [8.301, 7.753, 9.445], [0.213, 5.943, 2.979], [1.353, 5.478, 5.811], [2.459, 3.726, 3.439], [3.733, 7.622, 5.818], [7.999, 5.207, 0.856], [9.781, 9.288, 3.099], [3.351, 6.733, 2.795], [8.375, 0.738, 0.13], [2.221, 2.55, 5.829], [7.482, 0.431, 7.081], [4.772, 0.405, 6.431], [8.352, 5.513, 5.341], [0.378, 1.95, 1.944], [5.024, 4.416, 1.826], [6.766, 0.675, 2.749]], "La": [[1.18, 8.594, 0.419], [4.602, 6.274, 9.28], [9.903, 2.881, 8.104], [5.572, 3.401, 5.33], [0.231, 8.786, 6.69], [3.076, 0.061, 3.535], [5.559, 2.06, 9.282], [6.51, 7.697, 3.192]], "O": [[8.058, 8.746, 7.815], [6.88, 1.075, 1.022], [2.15, 2.187, 7.553], [1.4, 9.732, 8.407], [9.65, 1.917, 0.413], [7.61, 7.102, 5.469], [7.373, 4.711, 4.159], [8.891, 9.195, 0.206], [4.309, 0.355, 8.161], [1.739, 3.093, 1.889], [0.575, 5.25, 7.334], [6.742, 2.2, 3.618], [2.955, 1.577, 10.075], [0.371, 2.818, 5.889], [7.985, 4.498, 6.748], [10.018, 5.651, 4.729], [2.553, 4.263, 5.281], [4.162, 3.969, 0.331], [0.749, 0.209, 2.105], [4.722, 6.168, 1.774], [1.838, 2.064, 4.096], [6.251, 9.448, 6.249], [6.145, 1.703, 6.832], [4.956, 7.201, 7.04], [1.981, 5.537, 2.957], [7.141, 6.582, 8.253], [3.912, 1.774, 5.545], [9.183, 4.866, 2.12], [7.407, 6.858, 0.703], [9.329, 2.313, 3.283], [8.062, 9.616, 3.132], [5.774, 4.347, 8.181], [7.826, 1.255, 8.658], [1.334, 4.174, 9.573], [0.457, 9.871, 4.6], [8.192, 4.457, 9.363], [2.765, 8.235, 2.15], [4.325, 7.059, 4.241], [4.221, 3.717, 3.187], [10.028, 7.618, 2.635], [3.561, 9.36, 5.684], [5.399, 9.71, 3.011], [8.953, 0.766, 6.198], [9.895, 6.933, 9.371], [2.053, 7.084, 5.973], [2.461, 6.755, 9.311], [6.766, 4.111, 1.597]], "Si": [[7.275, 4.96, 8.12]]}}, "run_times": ["a learned potential's quench at 7 K/ps in LAMMPS, 4 melts to a run, 4 runs (399 atoms): 2,987 to 3,043 s each on 4 vCPUs (Intel Xeon).", "a learned potential's quench of 6 small cells in LAMMPS (81 atoms): 216 s on 4 vCPUs (AMD EPYC).", "r²SCAN relaxation, 6 runs (78 to 81 atoms): 21 to 95 s each on 16 vCPUs (AMD EPYC, Intel Xeon).", "r²SCAN single point, 6 runs (78 to 81 atoms): 9 to 14 s each on 16 vCPUs (Intel Xeon).", "HSE06 single point, 6 runs (78 to 81 atoms): 18 to 53 s each on 16 vCPUs (Intel Xeon)."]}